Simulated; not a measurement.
{"series": "Interstitial B at the 1/2⟨110⟩ edge dislocation in fcc elements", "what_changes": "the host", "about": "These values are gathered from the members' own records, and the series may have further members that aren't given here. A pair of members is compared in the methods that have both. The methods disagree on it if two put it in opposite orders, each by more than any stated margin, and it's otherwise too close to tell if one is within that margin. Signs are counted likewise. A percentage is null where the mean size is within the margin. Agreement between methods doesn't show that they're right.", "quantities": [{"quantity": "the binding energy at the best place found, in eV (positive for attraction)", "methods_and_checks": ["Plane-wave PAW DFT, on periodic arrays of dislocations 1 to 4 nm apart. PBEsol relaxed the structures, or RPBE those of Fe, Co and Ni, and the other methods are single points. This kind of calculation narrowly missed its check against measurements. r²SCAN gave 9 of 13 bindings within a factor of 1.5 (median error 18%), while H in Al, N in Fe, O in Ta and Ag in Al were 36 to 70% too weak. Differences between like cases had 13 of 16 signs right, but a median error of 53%, where 50% was allowed. That covers only the hosts Al, Fe, Ni, Cu, Ag, Ta and W."], "members": [{"member": "Al", "PBEsol": 0.5}, {"member": "Ni"}, {"member": "Cu", "r²SCAN": 0.6}, {"member": "Rh"}, {"member": "Ag", "RPBE": 0.2}, {"member": "Ir"}, {"member": "Pt"}, {"member": "Au", "note": "Its record lists doubts.", "PBEsol": 0.5}]}]}